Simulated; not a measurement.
{"property": "energy of slip along a plane", "host": "Rh", "host_structure": "fcc", "slip": "slip by 1/6[1 1 -2] on (1 1 1)", "condition": "−2% of biaxial strain", "series": ["The slip by 1/6[1 1 -2] on (1 1 1) in fcc Rh, by biaxial strain"], "definition": "It's the generalised stacking-fault energy: the excess over the perfect crystal, for each unit of area, as the crystal above a plane slips on that below. Its highest value is the unstable fault energy, and isn't a dislocation's Peierls barrier. On the straight path the atoms and the cell relax only along the normal. No atom relaxes along the vector, and the plane keeps its smallest cell, so a lower route may exist. The strain lies in the fault's plane, and the crystal is free along the normal.", "method": "r²SCAN, with plane waves and PAW, in a leaning periodic cell of 10 atoms with no vacuum, and one slip plane in its 22 Å. The learned potential PET-MAD mapped 77 shifts, up to 0.5 Å to either side of the straight path, in the unstrained neutral crystal. It found no route over 4% lower, and r²SCAN's top fell by under 2% when it was shaken and freed sideways. The plane waves faded out smoothly about a cutoff of 450 eV, with Gaussian smearing of 0.2 eV, and energies are taken to zero width. It was relaxed on 17×17×2 (generalised) k-points, and its energy is on 33×33×4 (generalised). The DFT code's search for lower electronic states ran on each final structure, and included magnetic ones. PBEsol, RPBE and LDA repeated the highest points and the end as single points on r²SCAN's structures, at 360, 360 and 360 eV. The structures were scaled by 0.995 for PBEsol, 1.014 for RPBE and 0.988 for LDA, which brings the pure host to that functional's own volume. There is no spin–orbit coupling, and no vibration or temperature. Neighbours are listed out to 3.28 Å, or to 1.22 times the nearest one's distance if that is more.", "known_errors": "The energy of slip hasn't been checked against measurements. Cells half as long again moved six curves' tops by 0.3% on average. A search on a wider grid, with about four times the points, found no lower unbroken path for any of 20 curves drawn at random. The effect of strain or of carriers hasn't been checked against measurements.", "geometry_r2SCAN": {"vector_in_the_printed_cells_ang": [1.317, 0.76, 0.0], "its_length_ang": 1.521, "gap_between_the_atomic_planes_ang": 2.22}, "straight_path": {"highest_energy_mJ_per_m2": {"r2SCAN": 492, "PBEsol": 523, "RPBE": 436, "LDA": 546}, "agreement": "The methods agree on the sign. They span 110, or 22% of their mean size.", "its_share_of_the_vector": 0.57, "steepest_slope_r2SCAN_GPa": 9.26, "curve_r2SCAN": {"share_of_the_vector": [0.1, 0.2, 0.3, 0.4, 0.5, 0.57, 0.6, 0.7, 0.8, 0.9, 1.0], "energy_mJ_per_m2": [55.9, 183, 319, 424, 482, 492, 489, 450, 376, 298, 261], "restoring_stress_GPa": [6.59, 9.12, 8.15, 5.38, 2.06, -0.27, -1.24, -4.04, -5.52, -4.39, 0.0], "expansion_along_the_normal_ang": [0.01, 0.02, 0.05, 0.06, 0.07, 0.07, 0.07, 0.06, 0.04, 0.03, 0.02], "shortest_distance_across_the_plane_ang": ["Rh–Rh 2.66", "Rh–Rh 2.65", "Rh–Rh 2.65", "Rh–Rh 2.65", "Rh–Rh 2.66", "Rh–Rh 2.66", "Rh–Rh 2.66", "Rh–Rh 2.66", "Rh–Rh 2.67", "Rh–Rh 2.68", "Rh–Rh 2.71"]}, "at_the_highest_point_r2SCAN": {"on_the_coarser_mesh_mJ_per_m2": 510, "nearest_inequivalent_atoms": [{"element": "Rh", "height_ang": -3.37, "neighbours_ang": "6 Rh at 2.634, 6 Rh at 2.687", "bader_charge_e": 0.01}, {"element": "Rh", "height_ang": -1.15, "neighbours_ang": "6 Rh at 2.634, 2 Rh at 2.658, 3 Rh at 2.686, 1 Rh at 3.170", "bader_charge_e": -0.01}], "cell_ang": [[2.634, 0.0, 0.0], [1.317, 2.281, 0.0], [-0.566, 1.194, 22.266]], "atoms_ang": ["Rh 1.317 0.760 1.075", "Rh 2.634 1.521 3.295", "Rh 1.317 2.281 5.515", "Rh 1.317 0.760 7.730", "Rh 2.634 1.521 9.945", "Rh 2.068 2.715 12.251", "Rh 2.068 1.194 14.465", "Rh 0.751 1.954 16.681", "Rh 2.068 2.715 18.900", "Rh 2.068 1.194 21.121"]}}, "energy_at_the_straight_path's_end_mJ_per_m2": {"r2SCAN": 261, "PBEsol": 240, "RPBE": 208, "LDA": 251}, "perfect_crystal_r2SCAN": {"space_group": "Fm-3m (225)", "unstrained_cell_to_which_the_indices_refer": {"a_ang": 3.801, "b_ang": 3.801, "c_ang": 3.801, "alpha": 90.0, "beta": 90.0, "gamma": 90.0}, "bulk_modulus_at_fixed_shape_and_sites_GPa": 281, "stress_xx_yy_zz_GPa_tension_positive": [-13.8, -13.8, 0.0], "atoms": [{"element": "Rh", "neighbours_ang": "6 Rh at 2.634, 6 Rh at 2.691", "bader_charge_e": 0.0}]}, "run_times": ["r²SCAN relaxation of the perfect crystal, in the DFT code (1 atoms): 13 s on 8 vCPUs (AMD EPYC).", "a search of paths of slip on the learned potential PET-MAD (6 atoms): 23 s on 16 vCPUs (Intel Xeon).", "r²SCAN single points of the perfect crystal, in the DFT code (10 atoms): 212 s on 8 vCPUs (AMD EPYC).", "r²SCAN relaxations and single points along a slip, in the DFT code, 3 runs (10 atoms): 186 to 1,625 s each on 16 vCPUs (AMD EPYC).", "PBEsol search for the perfect crystal's volume, in the DFT code (1 atoms): 7 s on 8 vCPUs (AMD EPYC).", "PBEsol single points on r²SCAN's structures, in the DFT code (10 atoms): 161 s on 16 vCPUs (AMD EPYC).", "RPBE search for the perfect crystal's volume, in the DFT code (1 atoms): 8 s on 8 vCPUs (AMD EPYC).", "RPBE single points on r²SCAN's structures, in the DFT code (10 atoms): 162 s on 16 vCPUs (AMD EPYC).", "LDA search for the perfect crystal's volume, in the DFT code (1 atoms): 5 s on 8 vCPUs (AMD EPYC).", "LDA single points on r²SCAN's structures, in the DFT code (10 atoms): 152 s on 16 vCPUs (AMD EPYC)."]}